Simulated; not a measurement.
{"series": "Adsorption of Cl2 on bixbyite In₂O₃(111)", "what_changes": "how the surface is ended", "about": "These values are gathered from the members' own records, and the series may have further members that aren't given here. A pair of members is compared in the methods that have both. The methods disagree on it if two put it in opposite orders, each by more than any stated margin, and it's otherwise too close to tell if one is within that margin. Signs are counted likewise. A percentage is null where the mean size is within the margin. Agreement between methods doesn't show that they're right.", "quantities": [{"quantity": "adsorption energy, in eV", "methods_and_checks": ["Plane-wave PAW DFT, with one adsorbate in a periodic slab's cell. A learned potential proposed the poses, r²SCAN+rVV10 relaxed the best, and the other functionals took its lowest structure, which they relaxed again on metals and left as it was elsewhere, so another form may be lower in them. Each value is for the lowest structure found in which the adsorbate stays whole, counted from the clean slab and the free adsorbate, and is negative for binding. A member that reacted in every start, or in effect in its lowest structure, is missing. Reactions weren't searched for and no barrier was calculated, so a member with no remark on a lower product may be only metastable too. Members can also differ in their cell, as each one's coverage shows, and unlike surfaces in their slab's thickness and in how fully they're ended."], "members": [{"member": "bare bixbyite In₂O₃(111)", "note": "0.6 per nm²; Cl bonded to the surface's In at 2.72 Å; the search also met a lower product of a reaction, at -2.07 eV in r²SCAN+rVV10; its class is unchecked against measurements", "r²SCAN+rVV10": -0.67, "rev-vdW-DF2": -0.55, "RPBE-D3": -0.48, "HSE06-D3": -0.54, "ωB97M-V": -0.47}, {"member": "fluorinated bixbyite In₂O₃(111), with 3.4 bridging F per nm²", "note": "0.6 per nm²; Cl bonded to the surface's In at 2.81 Å; its class is unchecked against measurements", "r²SCAN+rVV10": -0.67, "rev-vdW-DF2": -0.54, "RPBE-D3": -0.45, "HSE06-D3": -0.6, "ωB97M-V": -0.55}, {"member": "hydroxylated bixbyite In₂O₃(111), with 3.4 bridging OH per nm²", "note": "0.6 per nm²; Cl bonded to the surface's O at 1.95 Å, with 1 Cl–Cl bond much stretched, with 1 In–O bond of the slab opened; its class is unchecked against measurements; its own record has a doubt", "r²SCAN+rVV10": -0.97, "rev-vdW-DF2": -0.79, "RPBE-D3": -0.63, "HSE06-D3": -0.75, "ωB97M-V": -0.48}], "agreement": {"margin": 0.05, "all methods": {"on_each_member's_sign": {"agree": 3, "disagree": 0}, "on_each_pair's_order": {"agree": 0, "disagree": 1, "too_close_to_tell": 2}}, "rev-vdW-DF2 against r²SCAN+rVV10": {"on_each_member's_sign": {"agree": 3, "disagree": 0}, "on_each_pair's_order": {"agree": 2, "disagree": 0, "too_close_to_tell": 1}, "mean_difference": 0.143, "mean_absolute_difference_as_percent_of_the_mean_size": 18.6, "mean_absolute_difference_in_changes_between_members_as_percent_of_their_mean_size": 20.0}, "RPBE-D3 against r²SCAN+rVV10": {"on_each_member's_sign": {"agree": 3, "disagree": 0}, "on_each_pair's_order": {"agree": 2, "disagree": 0, "too_close_to_tell": 1}, "mean_difference": 0.25, "mean_absolute_difference_as_percent_of_the_mean_size": 32.5, "mean_absolute_difference_in_changes_between_members_as_percent_of_their_mean_size": 50.0}, "HSE06-D3 against r²SCAN+rVV10": {"on_each_member's_sign": {"agree": 3, "disagree": 0}, "on_each_pair's_order": {"agree": 2, "disagree": 0, "too_close_to_tell": 1}, "mean_difference": 0.14, "mean_absolute_difference_as_percent_of_the_mean_size": 18.2, "mean_absolute_difference_in_changes_between_members_as_percent_of_their_mean_size": 50.0}, "ωB97M-V against r²SCAN+rVV10": {"on_each_member's_sign": {"agree": 3, "disagree": 0}, "on_each_pair's_order": {"agree": 0, "disagree": 1, "too_close_to_tell": 2}, "mean_difference": 0.27, "mean_absolute_difference_as_percent_of_the_mean_size": 35.1, "mean_absolute_difference_in_changes_between_members_as_percent_of_their_mean_size": 123.3}}}]}